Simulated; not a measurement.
{"series": "Adsorption of the compounds MMe3 on β-Si₃N₄(10-10) with 4.5 NH₂ and 4.5 NH per nm²", "what_changes": "the central atom M", "about": "These values are gathered from the members' own records, and the series may have further members that aren't given here. A pair of members is compared in the methods that have both. The methods disagree on it if two put it in opposite orders, each by more than any stated margin, and it's otherwise too close to tell if one is within that margin. Signs are counted likewise. A percentage is null where the mean size is within the margin. Agreement between methods doesn't show that they're right.", "quantities": [{"quantity": "adsorption energy, in eV", "methods_and_checks": ["Plane-wave PAW DFT, with one adsorbate in a periodic slab's cell. A learned potential proposed the poses, r²SCAN+rVV10 relaxed the best, and the other functionals took its lowest structure, which they relaxed again on metals and left as it was elsewhere, so another form may be lower in them. Each value is for the lowest structure found in which the adsorbate stays whole, counted from the clean slab and the free adsorbate, and is negative for binding. A member that reacted in every start, or in effect in its lowest structure, is missing. Reactions weren't searched for and no barrier was calculated, so a member with no remark on a lower product may be only metastable too. Members can also differ in their cell, as each one's coverage shows, and unlike surfaces in their slab's thickness and in how fully they're ended."], "members": [{"member": "AlMe3", "note": "0.8 per nm²; Al bonded to the surface's N at 2.03 Å; counted from the monomer, though its vapour can be largely dimers; its class is unchecked against measurements", "r²SCAN+rVV10": -1.61, "rev-vdW-DF2": -1.45, "RPBE-D3": -1.47, "HSE06-D3": -1.69, "ωB97M-V": -1.63}, {"member": "GaMe3", "note": "0.8 per nm²; Ga bonded to the surface's N at 2.12 Å; its class is unchecked against measurements", "r²SCAN+rVV10": -1.21, "rev-vdW-DF2": -1.05, "RPBE-D3": -1.08, "HSE06-D3": -1.28, "ωB97M-V": -1.23}, {"member": "InMe3", "note": "0.8 per nm²; In bonded to the surface's N at 2.35 Å; its class is unchecked against measurements", "r²SCAN+rVV10": -1.27, "rev-vdW-DF2": -1.1, "RPBE-D3": -1.11, "HSE06-D3": -1.35, "ωB97M-V": -1.31}], "agreement": {"margin": 0.05, "all methods": {"on_each_member's_sign": {"agree": 3, "disagree": 0}, "on_each_pair's_order": {"agree": 2, "disagree": 0, "too_close_to_tell": 1}}, "rev-vdW-DF2 against r²SCAN+rVV10": {"on_each_member's_sign": {"agree": 3, "disagree": 0}, "on_each_pair's_order": {"agree": 2, "disagree": 0, "too_close_to_tell": 1}, "mean_difference": 0.163, "mean_absolute_difference_as_percent_of_the_mean_size": 12.0, "mean_absolute_difference_in_changes_between_members_as_percent_of_their_mean_size": 2.5}, "RPBE-D3 against r²SCAN+rVV10": {"on_each_member's_sign": {"agree": 3, "disagree": 0}, "on_each_pair's_order": {"agree": 2, "disagree": 0, "too_close_to_tell": 1}, "mean_difference": 0.143, "mean_absolute_difference_as_percent_of_the_mean_size": 10.5, "mean_absolute_difference_in_changes_between_members_as_percent_of_their_mean_size": 7.5}, "HSE06-D3 against r²SCAN+rVV10": {"on_each_member's_sign": {"agree": 3, "disagree": 0}, "on_each_pair's_order": {"agree": 3, "disagree": 0}, "mean_difference": -0.0767, "mean_absolute_difference_as_percent_of_the_mean_size": 5.6, "mean_absolute_difference_in_changes_between_members_as_percent_of_their_mean_size": 2.5}, "ωB97M-V against r²SCAN+rVV10": {"on_each_member's_sign": {"agree": 3, "disagree": 0}, "on_each_pair's_order": {"agree": 3, "disagree": 0}, "mean_difference": -0.0267, "mean_absolute_difference_as_percent_of_the_mean_size": 2.0, "mean_absolute_difference_in_changes_between_members_as_percent_of_their_mean_size": 5.0}}}]}